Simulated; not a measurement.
{"series": "The cleavage of polar orthorhombic crystals on (1 0 0)", "what_changes": "the crystal", "about": "These values are gathered from the members' own records, and the series may have further members that aren't given here. A pair of members is compared in the methods that have both. The methods disagree on it if two put it in opposite orders, each by more than any stated margin, and it's otherwise too close to tell if one is within that margin. Signs are counted likewise. A percentage is null where the mean size is within the margin. Agreement between methods doesn't show that they're right.", "quantities": [{"quantity": "the lowest relaxed work of separation, in J/m²", "methods_and_checks": ["The work of separation is the energy to part the crystal at a cut, per unit area, and so is the sum of the two new faces' energies. The rigid one moves the two sides apart with no atom relaxed, and the traction is its slope with the opening. r²SCAN relaxed a member in VASP 6.6.1 (a patched build), and any other functional is a single point on its structures, strained to its own lattice but for HSE06 and r²SCAN+rVV10. On the cases calculated so far, the main method missed its check against published measurements, most of them taken from abstracts or at second hand: Griffith's toughness was off by 31% (0.18 MPa√m) at the median of 37 measured planes of brittle crystals, and too low in 25, and the order was right in 92% of the pairs whose measurements differ by over 30%. The plane of lowest toughness was one that is seen to cleave most readily in 36 of 47 crystals."], "members": [{"member": "ZrO2", "note": "The wider slab's relaxation reaches its held middle, whose bonds changed by up to 2.9% and whose forces reach 0.7 eV/Å. So a thicker slab may give a lower work. HSE06 gave no result in the wider cell. Its run crashed, or ran out of time or memory. ", "r2SCAN": 3.01, "PBEsol": 2.9, "r2SCAN+rVV10": 3.52}, {"member": "HfO2", "note": "The narrow slab's relaxation reaches its held middle, whose bonds changed by up to 3.4% and whose forces reach 0.5 eV/Å. So a thicker slab may give a lower work. The wider slab's relaxation reaches its held middle, whose bonds changed by up to 2.8% and whose forces reach 0.7 eV/Å. So a thicker slab may give a lower work. A relaxation ended before it had converged.", "r2SCAN": 3.38, "PBEsol": 3.24, "r2SCAN+rVV10": 3.95, "HSE06": 3.03}], "agreement": {"margin": 0.03, "all methods": {"on_each_member's_sign": {"agree": 2, "disagree": 0}, "on_each_pair's_order": {"agree": 1, "disagree": 0}}, "PBEsol against r2SCAN": {"on_each_member's_sign": {"agree": 2, "disagree": 0}, "on_each_pair's_order": {"agree": 1, "disagree": 0}, "mean_difference": -0.125, "mean_absolute_difference_as_percent_of_the_mean_size": 3.9, "mean_absolute_difference_in_changes_between_members_as_percent_of_their_mean_size": 8.1}, "r2SCAN+rVV10 against r2SCAN": {"on_each_member's_sign": {"agree": 2, "disagree": 0}, "on_each_pair's_order": {"agree": 1, "disagree": 0}, "mean_difference": 0.54, "mean_absolute_difference_as_percent_of_the_mean_size": 16.9, "mean_absolute_difference_in_changes_between_members_as_percent_of_their_mean_size": 16.2}}}, {"quantity": "the rigid work of separation, in J/m²", "methods_and_checks": ["The work of separation is the energy to part the crystal at a cut, per unit area, and so is the sum of the two new faces' energies. The rigid one moves the two sides apart with no atom relaxed, and the traction is its slope with the opening. r²SCAN relaxed a member in VASP 6.6.1 (a patched build), and any other functional is a single point on its structures, strained to its own lattice but for HSE06 and r²SCAN+rVV10. On the cases calculated so far, the main method missed its check against published measurements, most of them taken from abstracts or at second hand: Griffith's toughness was off by 31% (0.18 MPa√m) at the median of 37 measured planes of brittle crystals, and too low in 25, and the order was right in 92% of the pairs whose measurements differ by over 30%. The plane of lowest toughness was one that is seen to cleave most readily in 36 of 47 crystals."], "members": [{"member": "ZrO2", "note": "The wider slab's relaxation reaches its held middle, whose bonds changed by up to 2.9% and whose forces reach 0.7 eV/Å. So a thicker slab may give a lower work. HSE06 gave no result in the wider cell. Its run crashed, or ran out of time or memory. ", "r2SCAN": 4.35, "PBEsol": 4.11, "r2SCAN+rVV10": 4.83}, {"member": "HfO2", "note": "The narrow slab's relaxation reaches its held middle, whose bonds changed by up to 3.4% and whose forces reach 0.5 eV/Å. So a thicker slab may give a lower work. The wider slab's relaxation reaches its held middle, whose bonds changed by up to 2.8% and whose forces reach 0.7 eV/Å. So a thicker slab may give a lower work. A relaxation ended before it had converged.", "r2SCAN": 4.94, "PBEsol": 4.65, "r2SCAN+rVV10": 5.46}], "agreement": {"margin": 0.03, "all methods": {"on_each_member's_sign": {"agree": 2, "disagree": 0}, "on_each_pair's_order": {"agree": 1, "disagree": 0}}, "PBEsol against r2SCAN": {"on_each_member's_sign": {"agree": 2, "disagree": 0}, "on_each_pair's_order": {"agree": 1, "disagree": 0}, "mean_difference": -0.265, "mean_absolute_difference_as_percent_of_the_mean_size": 5.7, "mean_absolute_difference_in_changes_between_members_as_percent_of_their_mean_size": 8.5}, "r2SCAN+rVV10 against r2SCAN": {"on_each_member's_sign": {"agree": 2, "disagree": 0}, "on_each_pair's_order": {"agree": 1, "disagree": 0}, "mean_difference": 0.5, "mean_absolute_difference_as_percent_of_the_mean_size": 10.8, "mean_absolute_difference_in_changes_between_members_as_percent_of_their_mean_size": 6.8}}}, {"quantity": "the peak of the rigid traction, in GPa", "methods_and_checks": ["The work of separation is the energy to part the crystal at a cut, per unit area, and so is the sum of the two new faces' energies. The rigid one moves the two sides apart with no atom relaxed, and the traction is its slope with the opening. r²SCAN relaxed a member in VASP 6.6.1 (a patched build), and any other functional is a single point on its structures, strained to its own lattice but for HSE06 and r²SCAN+rVV10. On the cases calculated so far, the main method missed its check against published measurements, most of them taken from abstracts or at second hand: Griffith's toughness was off by 31% (0.18 MPa√m) at the median of 37 measured planes of brittle crystals, and too low in 25, and the order was right in 92% of the pairs whose measurements differ by over 30%. The plane of lowest toughness was one that is seen to cleave most readily in 36 of 47 crystals."], "members": [{"member": "ZrO2", "note": "The wider slab's relaxation reaches its held middle, whose bonds changed by up to 2.9% and whose forces reach 0.7 eV/Å. So a thicker slab may give a lower work. HSE06 gave no result in the wider cell. Its run crashed, or ran out of time or memory. ", "r2SCAN": 34.1, "PBEsol": 33.3, "r2SCAN+rVV10": 35.6}, {"member": "HfO2", "note": "The narrow slab's relaxation reaches its held middle, whose bonds changed by up to 3.4% and whose forces reach 0.5 eV/Å. So a thicker slab may give a lower work. The wider slab's relaxation reaches its held middle, whose bonds changed by up to 2.8% and whose forces reach 0.7 eV/Å. So a thicker slab may give a lower work. A relaxation ended before it had converged.", "r2SCAN": 39.3, "PBEsol": 37.9, "r2SCAN+rVV10": 40.9}], "agreement": {"margin": 0.3, "all methods": {"on_each_member's_sign": {"agree": 2, "disagree": 0}, "on_each_pair's_order": {"agree": 1, "disagree": 0}}, "PBEsol against r2SCAN": {"on_each_member's_sign": {"agree": 2, "disagree": 0}, "on_each_pair's_order": {"agree": 1, "disagree": 0}, "mean_difference": -1.1, "mean_absolute_difference_as_percent_of_the_mean_size": 3.0, "mean_absolute_difference_in_changes_between_members_as_percent_of_their_mean_size": 11.5}, "r2SCAN+rVV10 against r2SCAN": {"on_each_member's_sign": {"agree": 2, "disagree": 0}, "on_each_pair's_order": {"agree": 1, "disagree": 0}, "mean_difference": 1.55, "mean_absolute_difference_as_percent_of_the_mean_size": 4.2, "mean_absolute_difference_in_changes_between_members_as_percent_of_their_mean_size": 1.9}}}, {"quantity": "Griffith's toughness at its least, in MPa√m", "methods_and_checks": ["The work of separation is the energy to part the crystal at a cut, per unit area, and so is the sum of the two new faces' energies. The rigid one moves the two sides apart with no atom relaxed, and the traction is its slope with the opening. r²SCAN relaxed a member in VASP 6.6.1 (a patched build), and any other functional is a single point on its structures, strained to its own lattice but for HSE06 and r²SCAN+rVV10. On the cases calculated so far, the main method missed its check against published measurements, most of them taken from abstracts or at second hand: Griffith's toughness was off by 31% (0.18 MPa√m) at the median of 37 measured planes of brittle crystals, and too low in 25, and the order was right in 92% of the pairs whose measurements differ by over 30%. The plane of lowest toughness was one that is seen to cleave most readily in 36 of 47 crystals."], "members": [{"member": "ZrO2", "note": "The wider slab's relaxation reaches its held middle, whose bonds changed by up to 2.9% and whose forces reach 0.7 eV/Å. So a thicker slab may give a lower work. HSE06 gave no result in the wider cell. Its run crashed, or ran out of time or memory. ", "r2SCAN": 0.93}, {"member": "HfO2", "note": "The narrow slab's relaxation reaches its held middle, whose bonds changed by up to 3.4% and whose forces reach 0.5 eV/Å. So a thicker slab may give a lower work. The wider slab's relaxation reaches its held middle, whose bonds changed by up to 2.8% and whose forces reach 0.7 eV/Å. So a thicker slab may give a lower work. A relaxation ended before it had converged.", "r2SCAN": 1.05}]}]}